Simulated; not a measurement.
{"subject": "Diffusion of P in place of Ni, with one Ni vacancy, along the (110) twin boundary of NiSi (MnP type)", "series": ["Vacancies, alone or with a guest, diffusing along the (110) twin boundary of NiSi (MnP type), in which the moving element changes", "Diffusion of P in place of Ni, with one Ni vacancy, along grain boundaries of NiSi (MnP type), in which the boundary changes"], "method": "Plane-wave PAW r²SCAN, at a cutoff of 480 eV, with no spin–orbit coupling, zero-point energy, tunnelling or entropy. The periodic cell has 144 sites and one defect, 8.3 Å from its images. Its size is fixed, as are the atoms at its second boundary, 12.5 Å away. The perfect crystal's cell has 96 sites, and meshes that are about as dense. A learned potential proposed the defect's forms and the hops between them, some of several atoms at once, within about 4.5 Å of the boundary. An optimiser of ours then relaxed on r²SCAN's forces the forms that might be lowest, and the forms and saddles of the lowest routes, aiming at 0.03 eV/Å, on 6 k-points and with a Gaussian smearing of 0.25 eV. Those runs had no spin. It passed by those of the host's hops that the potential, corrected by the case's DFT results, put about 0.3 eV or more under their route's top. Hops in which atoms pass from site to site in a ring round the cell, or that take an antisite about half its width from the rest of the defect, were left out. Each relaxed hop was traced from end to end, in steps that move no atom by more than about 1 Å, so a short one may have no points but its ends and its top. No frequencies were calculated. Each energy is a single point on 36 k-points, with a search for lower electronic states, extrapolated from a smearing of 0.15 eV. There the program solves a few k-points and interpolates to the rest, and the search's trials take a coarser mesh. The other methods are such single points on r²SCAN's deciding structures, on 36 k-points, scaled to their own volume of NiSi: PBEsol (360 eV, lengths × 0.9978) and RPBE (360 eV, lengths × 1.0162). Lengths, charges and moments are r²SCAN's. A route is a chain of hops that carries P on without end, at least partly along the named direction, and its migration barrier is its highest point over that defect's lowest form. A guest and its vacancy or extra atom travel together, within about half the cell's width, so routes on which they part are left out. Of the host's atoms only Ni was sent from site to site, so forms and routes with antisites weren't sought, though any that turned up count. They could raise or lower the barrier. Each migration barrier counts from the lowest state in its own cell, so where the boundary binds the mover it can have a higher one than the crystal and still carry more.", "known_errors": "In random cases without a gap, a second search, twice as hard and on another potential, changed the easiest direction's value by 0.03 eV on average (2% of the mean value), and by over 0.1 eV in 4 of 32, and the other direction's by 0.02 eV on average (1% of the mean value), and by over 0.1 eV in 3 of 32. In tests, mostly of metals' grain boundaries, a new search in a cell of about twice the area changed the easiest direction's value by 0.15 eV on average (8% of the mean value), and by over 0.1 eV in 7 of 12, and the other direction's by 0.13 eV on average (6% of the mean value), and by over 0.1 eV in 3 of 11. One ordered boundary or interface at 0 K isn't a real one, which is more disordered and has many routes. ", "lab_check": "Too few measurements could be compared to pass or fail our migration barriers in conducting compounds. The mean error of r²SCAN was 1.56 eV for 3 loosely measured activation energies of guests in films of TiN (205% of their size, with all of ours too high). Such measurements disagree widely, and a film may have open gaps between its grains.", "clean_boundary": {"method": "r²SCAN", "crystal": "MnP type", "disorientation_deg": 66.63, "energy_J_m2": 0.647, "excess_volume_A": -0.05, "work_of_separation_J_m2": 3.24, "roomiest_hole_radius_A": 1.94, "roomiest_hole_radius_in_the_bulk_A": 1.93, "repeat_in_coincidence_cells": 1, "found_by": "A search of 999 trials on interatomic potentials, ranked by the learned PET-MAD, varied the grains' slide, the boundary's number of atoms and its repeat, at the crystal's composition. r²SCAN relaxed the lowest candidates, and this is the lowest of those that ended soundly, or the simplest that ties with it."}, "doubts": ["Some of these results are doubtful; see the notes after them."], "in_the_perfect_crystal": [{"defect": "P in place of Ni, with one Ni vacancy", "searched": {"PET-MAD": {"starts": 44, "forms": 32, "paths": 140}, "r²SCAN": {"forms": 4, "paths": 2}}, "forms": [{"form": "A", "P": {"neighbours_A": {"Ni": [2.16, 2.35, 2.44, 2.64], "Si": [2.34, 2.35, 2.57]}, "next_atom_beyond_those_A": 3.04, "Voronoi_volume_A3": 13.2, "from_the_nearest_Ni_site_A": 2.01, "Bader_charge_e": -0.92}, "antisites": ["P on Si, 2.4 Å from the empty site", "Si on Ni, 3.8 Å from the empty site"], "element_of_the_empty_site": "Ni", "emptiest_Ni_site_before_it_was_emptied": {"neighbours_A": {"Si": [2.26, 2.31, 2.31, 2.36, 2.39, 2.39], "Ni": [2.64, 2.64, 2.69, 2.69]}, "next_atom_beyond_those_A": 3.34, "Voronoi_volume_A3": 11.5}, "nearest_atom_to_that_site_now_A": 0.21, "P_to_that_A": 2.55, "host_atoms_well_off_their_sites": 1, "over_the_lowest_form_eV": {"r²SCAN": 0.0}}, {"form": "B", "P": {"neighbours_A": {"Si": [2.26, 2.31, 2.44, 2.45, 2.53, 2.69], "Ni": [2.47, 2.56]}, "next_atom_beyond_those_A": 3.06, "Voronoi_volume_A3": 13.1, "from_the_nearest_Ni_site_A": 0.29, "Bader_charge_e": -1.33}, "emptiest_Ni_site_before_it_was_emptied": {"neighbours_A": {"Si": [2.26, 2.31, 2.31, 2.36, 2.39, 2.39], "Ni": [2.64, 2.64, 2.69, 2.69]}, "next_atom_beyond_those_A": 3.34, "Voronoi_volume_A3": 11.5}, "nearest_atom_to_that_site_now_A": 2.12, "P_to_that_A": 2.84, "over_the_lowest_form_eV": {"r²SCAN": 0.53}}, {"form": "C", "P": {"neighbours_A": {"Ni": [2.14, 2.28], "Si": [2.24, 2.24, 2.46, 2.55]}, "next_atom_beyond_those_A": 2.94, "Voronoi_volume_A3": 12.9, "from_the_nearest_Ni_site_A": 0.45, "Bader_charge_e": -1.33}, "emptiest_Ni_site_before_it_was_emptied": {"neighbours_A": {"Si": [2.26, 2.31, 2.31, 2.36, 2.39, 2.39], "Ni": [2.64, 2.64, 2.69, 2.69]}, "next_atom_beyond_those_A": 3.34, "Voronoi_volume_A3": 11.5}, "nearest_atom_to_that_site_now_A": 2.04, "P_to_that_A": 2.91, "host_atoms_well_off_their_sites": 1, "over_the_lowest_form_eV": {"r²SCAN": 1.56}}], "main_hops": [{"hop": 1, "between_forms": ["B", "B"], "atoms_that_move_A": [["P", 3.01]], "P_at_the_top": {"neighbours_A": {"Si": [2.16, 2.17]}, "next_atom_beyond_those_A": 2.46, "Voronoi_volume_A3": 14.0, "Bader_charge_e": -1.36}, "top": "A saddle that converged only to 0.20 eV/Å.", "top_over_its_two_ends_eV": {"r²SCAN": [0.86, 0.86]}, "top_over_the_lowest_form_eV": {"r²SCAN": 1.39}}, {"hop": 2, "between_forms": ["B", "C"], "atoms_that_move_A": [["Ni", 2.23]], "Ni_at_the_top": {"neighbours_A": {"P": [2.12], "Si": [2.15, 2.18, 2.24]}, "next_atom_beyond_those_A": 2.61, "Voronoi_volume_A3": 12.8, "Bader_charge_e": -0.58}, "top_over_its_two_ends_eV": {"r²SCAN": [1.85, 0.82]}, "top_over_the_lowest_form_eV": {"r²SCAN": 2.38}}], "lowest_route_in_any_direction": {"hops_in_a_repeat": 6, "repeat_A": 3.35, "highest_hop": 2, "migration_barrier_eV": {"r²SCAN": 2.38, "PBEsol": 2.33, "RPBE": 2.04}}}], "at_the_boundary": [{"defect": "P in place of Ni, with one Ni vacancy", "searched": {"PET-MAD": {"starts": 148, "forms": 219, "paths": 678}, "r²SCAN": {"forms": 24, "paths": 17, "further_tops_looked_at": 14}}, "forms": [{"form": "A", "P": {"height_A": 2.82, "neighbours_A": {"Si": [2.24, 2.25, 2.28, 2.53, 2.66, 2.75], "Ni": [2.27]}, "next_atom_beyond_those_A": 3.27, "Voronoi_volume_A3": 13.4, "from_the_nearest_Ni_site_A": 0.47, "Bader_charge_e": -1.52}, "emptiest_Ni_site_before_it_was_emptied": {"height_A": 1.3, "neighbours_A": {"Si": [2.31, 2.31, 2.33, 2.34, 2.43, 2.64], "Ni": [2.6, 2.65, 2.67, 2.76, 2.77]}, "next_atom_beyond_those_A": 3.21, "Voronoi_volume_A3": 11.8}, "nearest_atom_to_that_site_now_A": 1.68, "P_to_that_A": 2.56, "over_the_lowest_form_eV": {"r²SCAN": 0.0}}, {"form": "B", "P": {"height_A": 1.39, "neighbours_A": {"Si": [2.27, 2.28, 2.37, 2.42, 2.68], "Ni": [2.38, 2.48]}, "next_atom_beyond_those_A": 2.96, "Voronoi_volume_A3": 13.1, "from_the_nearest_Ni_site_A": 0.4, "Bader_charge_e": -1.3}, "emptiest_Ni_site_before_it_was_emptied": {"height_A": 1.3, "neighbours_A": {"Si": [2.31, 2.31, 2.33, 2.34, 2.43, 2.64], "Ni": [2.6, 2.65, 2.67, 2.76, 2.77]}, "next_atom_beyond_those_A": 3.21, "Voronoi_volume_A3": 11.8}, "nearest_atom_to_that_site_now_A": 1.85, "P_to_that_A": 2.72, "over_the_lowest_form_eV": {"r²SCAN": 0.64}}, {"form": "C", "P": {"height_A": 0.4, "neighbours_A": {"Ni": [2.27, 2.3], "Si": [2.3, 2.42, 2.47, 2.53, 2.56, 2.81]}, "next_atom_beyond_those_A": 3.31, "Voronoi_volume_A3": 13.5, "from_the_nearest_Ni_site_A": 0.92, "Bader_charge_e": -0.97}, "emptiest_Ni_site_before_it_was_emptied": {"height_A": 1.33, "neighbours_A": {"Si": [2.28, 2.29, 2.33, 2.35, 2.4, 2.64], "Ni": [2.62, 2.65, 2.66, 2.66, 2.7]}, "next_atom_beyond_those_A": 3.34, "Voronoi_volume_A3": 11.4}, "nearest_atom_to_that_site_now_A": 1.75, "P_to_that_A": 1.75, "over_the_lowest_form_eV": {"r²SCAN": 0.8}}, {"form": "D", "P": {"height_A": 0.29, "neighbours_A": {"Si": [2.2, 2.27, 2.32, 2.46], "Ni": [2.21]}, "next_atom_beyond_those_A": 2.83, "Voronoi_volume_A3": 13.8, "from_the_nearest_Ni_site_A": 1.27, "Bader_charge_e": -1.46}, "emptiest_Ni_site_before_it_was_emptied": {"height_A": 0.01, "neighbours_A": {"Si": [2.28, 2.29, 2.3, 2.33, 2.35, 2.4], "Ni": [2.6, 2.62, 2.66, 2.77]}, "next_atom_beyond_those_A": 3.25, "Voronoi_volume_A3": 11.2}, "nearest_atom_to_that_site_now_A": 1.71, "P_to_that_A": 1.71, "over_the_lowest_form_eV": {"r²SCAN": 0.89}}, {"form": "E", "P": {"height_A": 1.79, "neighbours_A": {"Ni": [2.19, 2.47, 2.57], "Si": [2.22, 2.28, 2.35, 2.7]}, "next_atom_beyond_those_A": 2.82, "Voronoi_volume_A3": 12.6, "from_the_nearest_Ni_site_A": 0.52, "Bader_charge_e": -1.22}, "emptiest_Ni_site_before_it_was_emptied": {"height_A": 0.01, "neighbours_A": {"Si": [2.28, 2.29, 2.3, 2.33, 2.35, 2.4], "Ni": [2.6, 2.62, 2.66, 2.77]}, "next_atom_beyond_those_A": 3.25, "Voronoi_volume_A3": 11.2}, "nearest_atom_to_that_site_now_A": 1.94, "P_to_that_A": 2.72, "host_atoms_well_off_their_sites": 1, "over_the_lowest_form_eV": {"r²SCAN": 1.43}}], "main_hops": [{"hop": 1, "between_forms": ["C", "D"], "atoms_that_move_A": [["Ni", 2.72], ["P", 1.07]], "P_at_the_top": {"height_A": 0.54, "neighbours_A": {"Ni": [2.12], "Si": [2.26, 2.26, 2.41, 2.51, 2.72]}, "next_atom_beyond_those_A": 3.06, "Voronoi_volume_A3": 13.8, "Bader_charge_e": -1.22}, "top_over_its_two_ends_eV": {"r²SCAN": [1.24, 1.15]}, "top_over_the_lowest_form_eV": {"r²SCAN": 2.04}}, {"hop": 2, "between_forms": ["one that isn't listed", "one that isn't listed"], "atoms_that_move_A": [["Ni", 2.73]], "Ni_at_the_top": {"height_A": 0.54, "neighbours_A": {"Si": [2.22, 2.22, 2.27, 2.45, 2.57, 2.63], "Ni": [2.37]}, "next_atom_beyond_those_A": 3.22, "Voronoi_volume_A3": 13.0, "Bader_charge_e": -0.57}, "top_over_the_lowest_form_eV": {"r²SCAN": 2.05}}, {"hop": 3, "between_forms": ["B", "E"], "atoms_that_move_A": [["Ni", 2.13], ["Ni", 0.86]], "Ni_at_the_top": {"height_A": 0.06, "neighbours_A": {"P": [2.13], "Si": [2.23, 2.24, 2.32, 2.54, 2.64]}, "next_atom_beyond_those_A": 2.96, "Voronoi_volume_A3": 12.8, "Bader_charge_e": -0.43}, "top_over_its_two_ends_eV": {"r²SCAN": [1.48, 0.69]}, "top_over_the_lowest_form_eV": {"r²SCAN": 2.12}}], "lowest_route_along_[001]": {"hops_in_a_repeat": 36, "repeat_A": {"[001]": 5.57, "[1-10]": 6.11}, "highest_hop": 3, "migration_barrier_eV": {"r²SCAN": 2.12, "PBEsol": 1.96, "RPBE": 1.78}}, "lowest_route_along_[1-10]": {"hops_in_a_repeat": 36, "repeat_A": {"[001]": 5.57, "[1-10]": 6.11}, "highest_hop": 3, "migration_barrier_eV": {"r²SCAN": 2.12, "PBEsol": 1.96, "RPBE": 1.78}}}], "result": {"in the perfect crystal": {"migration_barrier_eV": {"r²SCAN": 2.38, "PBEsol": 2.33, "RPBE": 2.04}}, "along [001]": {"migration_barrier_eV": {"r²SCAN": 2.12, "PBEsol": 1.96, "RPBE": 1.78}}, "along [1-10]": {"migration_barrier_eV": {"r²SCAN": 2.12, "PBEsol": 1.96, "RPBE": 1.78}}, "segregation_energy_eV_negative_if_bound": {"r²SCAN": -0.87, "PBEsol": -0.72, "RPBE": -0.77}, "easiest_top_over_the_lowest_state_in_the_perfect_crystal_eV": {"r²SCAN": 1.24, "PBEsol": 1.24, "RPBE": 1.01}, "easiest_direction_less_the_perfect_crystal_eV": {"r²SCAN": -0.26, "PBEsol": -0.37, "RPBE": -0.26}, "agreement": "The methods agree on the sign. In r²SCAN, PBEsol and RPBE the migration barrier is lower along the boundary. They span 0.11 eV, or 30% of the largest.", "with_the_segregation_energy_counted": {"about": "That difference plus the segregation energy is the change in the activation energy of the flux that this defect carries, while it's dilute and in equilibrium with the perfect crystal. A strongly bound one soon fills its sites, and then gains less. Another defect may carry more.", "easiest_direction_less_the_perfect_crystal_eV": {"r²SCAN": -1.13, "PBEsol": -1.09, "RPBE": -1.03}, "agreement": "The methods agree on the sign. In r²SCAN, PBEsol and RPBE that flux has a lower activation energy along the boundary. They span 0.10 eV, or 9% of the largest."}, "log10_rates": {"about": "The common logarithm of (kT/h) exp(−E/kT), per second, with that migration barrier as E. The prefactor is assumed, and entropies and correlation are left out, so it may be off by a few powers of ten. It's for a defect that is already there.", "at_100_C": {"easiest direction": {"r²SCAN": -15.7, "PBEsol": -13.6, "RPBE": -11.2, "spread": 4.5}, "perfect crystal": {"r²SCAN": -19.3, "PBEsol": -18.6, "RPBE": -14.7, "spread": 4.6}}, "at_400_C": {"easiest direction": {"r²SCAN": -2.7, "PBEsol": -1.5, "RPBE": -0.2, "spread": 2.5}, "perfect crystal": {"r²SCAN": -4.7, "PBEsol": -4.3, "RPBE": -2.1, "spread": 2.6}}}}, "structures": {"of": "P in place of Ni, with one Ni vacancy, at the boundary, relaxed in r²SCAN", "cell_A": [[5.5689, 6.1081, 0.0], [-5.5689, 6.1081, 0.0], [0.0, 0.0, 25.0817]], "boundary_at_z_A": 12.54, "symbols": "Si Si Si Si Si Si Si Si Si Si Si Si Ni Ni Ni Ni Ni Ni Ni Ni Ni Ni Ni Ni Si Si Si Si Si Si Si Si Si Si Si Si Si Si Si Si Si Si Si Si Si Si Si Si Si Si Si Si Si Si Si Si Si Si Si Si Si Si Si Si Si Si Si Si Si Si Si Si Si Si Si Si Si Si Si Si Si Si Si Si Ni Ni Ni Ni Ni Ni Ni Ni Ni Ni Ni Ni Ni Ni Ni Ni Ni Ni Ni Ni Ni Ni Ni Ni Ni Ni Ni Ni Ni Ni Ni Ni Ni Ni Ni Ni Ni Ni Ni Ni Ni Ni Ni Ni Ni Ni Ni Ni Ni Ni Ni Ni Ni Ni Ni Ni Ni Ni P", "lowest_form_A": [[4.61, 3.31, 0.41], [3.81, 0.9, 0.97], [0.95, 5.47, 1.93], [3.74, 2.42, 23.15], [1.02, 3.96, 24.11], [1.82, 0.26, 24.67], [4.61, 9.42, 0.41], [3.81, 7.01, 0.97], [0.95, 11.58, 1.93], [3.74, 8.52, 23.15], [1.02, 10.06, 24.11], [1.82, 6.37, 24.67], [5.26, 5.53, 0.01], [3.11, 4.83, 1.3], [0.39, 1.62, 1.34], [3.17, 4.68, 23.75], [0.33, 1.78, 23.78], [2.47, 2.48, 25.08], [5.26, 11.64, 0.01], [3.11, 10.94, 1.3], [0.39, 7.73, 1.34], [3.17, 10.78, 23.75], [0.33, 7.89, 23.78], [2.47, 8.59, 25.08], [1.89, 3.09, 2.23], [4.66, 1.55, 3.25], [3.74, 5.2, 3.63], [0.98, 3.7, 4.61], [1.89, 1.27, 5.07], [4.67, 5.88, 6.11], [3.79, 3.45, 6.41], [1.03, 1.97, 7.34], [1.85, 5.49, 7.92], [4.67, 4.17, 8.95], [3.63, 1.53, 9.32], [0.69, 6.0, 10.38], [1.88, 3.06, 10.45], [4.61, 2.04, 11.62], [3.76, 5.74, 12.19], [0.97, 2.66, 13.01], [1.76, 5.1, 13.53], [4.58, 0.59, 14.48], [3.67, 3.02, 14.77], [0.88, 4.55, 15.84], [1.82, 0.89, 16.26], [4.62, 2.41, 17.22], [3.69, 4.84, 17.65], [0.91, 0.28, 18.64], [1.85, 2.73, 19.02], [4.64, 4.27, 20.0], [3.72, 0.59, 20.45], [0.93, 2.1, 21.46], [1.88, 4.58, 21.82], [4.67, 0.03, 22.85], [1.89, 9.2, 2.23], [4.66, 7.66, 3.26], [3.72, 11.3, 3.62], [0.95, 9.81, 4.64], [1.84, 7.38, 5.07], [4.63, 11.96, 6.04], [3.68, 9.49, 6.42], [0.87, 7.95, 7.43], [1.8, 11.72, 7.85], [4.52, 10.15, 8.67], [3.2, 7.3, 9.22], [0.93, 12.05, 10.39], [1.89, 9.7, 10.63], [4.51, 8.14, 11.74], [4.08, 11.49, 11.84], [0.94, 8.82, 13.02], [1.89, 11.3, 13.45], [4.65, 6.67, 14.52], [3.67, 9.06, 14.83], [0.9, 10.65, 15.81], [1.84, 7.02, 16.21], [4.61, 8.52, 17.24], [3.7, 10.96, 17.65], [0.91, 6.39, 18.63], [1.85, 8.84, 19.02], [4.64, 10.38, 20.0], [3.72, 6.7, 20.44], [0.93, 8.21, 21.45], [1.88, 10.69, 21.82], [4.67, 6.14, 22.85], [5.22, 3.78, 2.73], [2.45, 0.81, 2.85], [0.34, 5.94, 4.15], [3.15, 2.98, 4.18], [5.24, 2.0, 5.49], [2.47, 5.14, 5.56], [0.35, 4.16, 6.85], [3.17, 1.16, 7.0], [5.2, 0.12, 8.36], [2.6, 3.33, 8.27], [2.83, 5.13, 10.07], [2.58, 1.08, 11.46], [5.24, 4.2, 11.26], [3.04, 3.53, 12.46], [0.32, 0.42, 12.58], [2.39, 1.26, 14.04], [5.2, 4.43, 13.89], [0.32, 2.32, 15.33], [3.1, 5.27, 15.42], [5.21, 0.16, 16.72], [2.43, 3.13, 16.75], [0.33, 4.12, 18.09], [3.11, 1.0, 18.16], [5.22, 2.01, 19.52], [2.43, 5.0, 19.57], [0.34, 5.98, 20.9], [3.12, 2.85, 20.93], [5.24, 3.84, 22.22], [2.44, 0.7, 22.36], [5.22, 9.88, 2.73], [2.45, 6.91, 2.86], [0.35, 12.06, 4.16], [3.13, 9.08, 4.18], [5.24, 8.12, 5.49], [2.44, 11.24, 5.57], [0.36, 10.26, 6.95], [3.1, 7.25, 6.96], [5.3, 6.51, 8.45], [2.38, 9.36, 8.36], [0.29, 8.37, 9.66], [3.08, 11.49, 9.72], [2.34, 7.4, 11.28], [3.07, 9.57, 12.61], [0.31, 6.58, 12.63], [2.47, 7.3, 13.9], [5.16, 10.51, 13.87], [0.32, 8.42, 15.3], [3.1, 11.38, 15.43], [5.21, 6.25, 16.74], [2.43, 9.25, 16.76], [0.33, 10.22, 18.09], [3.11, 7.1, 18.16], [5.23, 8.12, 19.52], [2.44, 11.1, 19.57], [0.34, 12.09, 20.9], [3.12, 8.96, 20.92], [5.24, 9.95, 22.22], [2.43, 6.81, 22.36], [-0.14, 2.27, 9.72]], "top_of_the_easiest_route_A": [[4.61, 3.31, 0.41], [3.81, 0.9, 0.97], [0.95, 5.47, 1.93], [3.74, 2.42, 23.15], [1.02, 3.96, 24.11], [1.82, 0.26, 24.67], [4.61, 9.42, 0.41], [3.81, 7.01, 0.97], [0.95, 11.58, 1.93], [3.74, 8.52, 23.15], [1.02, 10.06, 24.11], [1.82, 6.37, 24.67], [5.26, 5.53, 0.01], [3.11, 4.83, 1.3], [0.39, 1.62, 1.34], [3.17, 4.68, 23.75], [0.33, 1.78, 23.78], [2.47, 2.48, 25.08], [5.26, 11.64, 0.01], [3.11, 10.94, 1.3], [0.39, 7.73, 1.34], [3.17, 10.78, 23.75], [0.33, 7.89, 23.78], [2.47, 8.59, 25.08], [1.88, 3.09, 2.23], [4.66, 1.57, 3.26], [3.73, 5.22, 3.62], [0.96, 3.75, 4.63], [1.83, 1.32, 5.06], [4.64, 5.93, 6.04], [3.74, 3.49, 6.41], [0.96, 2.0, 7.42], [1.86, 5.68, 7.83], [4.62, 4.21, 8.79], [3.9, 1.82, 8.99], [0.91, 6.37, 10.25], [1.92, 4.07, 10.96], [5.0, 2.57, 11.81], [3.56, 5.95, 12.01], [0.88, 2.3, 13.48], [1.81, 4.91, 13.35], [4.52, 0.6, 14.46], [3.67, 2.96, 14.69], [0.92, 4.52, 15.78], [1.84, 0.86, 16.24], [4.63, 2.36, 17.2], [3.67, 4.8, 17.61], [0.91, 0.25, 18.64], [1.84, 2.68, 19.01], [4.63, 4.24, 19.99], [3.71, 0.56, 20.45], [0.93, 2.08, 21.47], [1.88, 4.56, 21.81], [4.68, 0.02, 22.85], [1.88, 9.2, 2.23], [4.65, 7.68, 3.26], [3.74, 11.33, 3.61], [0.98, 9.85, 4.62], [1.86, 7.43, 5.07], [4.65, 12.02, 6.02], [3.74, 9.61, 6.44], [1.0, 8.1, 7.42], [1.86, 11.78, 7.84], [4.65, 10.29, 8.86], [3.76, 7.85, 9.26], [0.84, 12.41, 10.24], [1.86, 10.04, 10.62], [4.71, 8.45, 11.62], [3.8, 12.16, 12.12], [1.3, 8.87, 13.2], [1.83, 11.46, 13.48], [4.68, 6.66, 14.55], [3.65, 9.04, 14.79], [0.88, 10.62, 15.78], [1.86, 6.92, 16.18], [4.5, 8.47, 17.34], [3.67, 10.92, 17.64], [0.87, 6.33, 18.62], [1.82, 8.81, 19.02], [4.64, 10.34, 19.98], [3.7, 6.65, 20.45], [0.91, 8.18, 21.45], [1.88, 10.67, 21.82], [4.68, 6.13, 22.85], [5.22, 3.79, 2.73], [2.45, 0.82, 2.85], [0.36, 5.99, 4.14], [3.14, 3.0, 4.18], [5.25, 2.07, 5.51], [2.46, 5.18, 5.55], [0.36, 4.23, 6.92], [3.14, 1.23, 6.92], [5.27, 0.27, 8.27], [2.46, 3.47, 8.28], [0.43, 2.55, 9.68], [3.11, 5.59, 9.75], [5.18, 4.63, 10.99], [2.93, 2.27, 12.6], [0.12, 0.41, 12.52], [5.96, 0.58, 12.6], [5.27, 4.36, 13.82], [0.26, 2.31, 15.59], [3.12, 5.15, 15.32], [5.21, 0.1, 16.7], [2.46, 3.07, 16.71], [0.32, 4.04, 18.04], [3.12, 0.96, 18.17], [5.21, 1.98, 19.51], [2.42, 4.94, 19.54], [0.33, 5.95, 20.89], [3.12, 2.82, 20.92], [5.24, 3.83, 22.22], [2.44, 0.69, 22.36], [5.22, 9.89, 2.72], [2.45, 6.93, 2.85], [0.35, 12.09, 4.15], [3.14, 9.12, 4.18], [5.23, 8.18, 5.51], [2.46, 11.3, 5.54], [0.37, 10.34, 6.9], [3.17, 7.36, 6.97], [5.24, 6.41, 8.3], [2.48, 9.54, 8.36], [0.38, 8.63, 9.65], [3.16, 11.73, 9.76], [2.46, 7.78, 11.17], [5.28, 10.71, 11.13], [3.19, 9.91, 12.48], [2.53, 7.16, 13.9], [5.23, 10.45, 13.87], [0.35, 8.35, 15.3], [3.08, 11.37, 15.41], [5.2, 6.2, 16.75], [2.38, 9.21, 16.75], [0.31, 10.2, 18.08], [3.05, 7.04, 18.18], [5.21, 8.08, 19.55], [2.43, 11.07, 19.57], [0.33, 12.06, 20.9], [3.11, 8.93, 20.92], [5.24, 9.93, 22.21], [2.43, 6.8, 22.37], [2.45, 1.69, 10.62]]}, "notes_on_the_results": {"doubts": ["For P in place of Ni, with one Ni vacancy, at the boundary: its route along [001] passes a form with an atom on another element's site, and such routes weren't sought systematically.", "For P in place of Ni, with one Ni vacancy, at the boundary: its route along [1-10] passes a form with an atom on another element's site, and such routes weren't sought systematically.", "For P in place of Ni, with one Ni vacancy, in the perfect crystal: its lowest form has an atom on another element's site, and might come apart. Such forms weren't sought systematically, so other cells may have one that was missed. In r²SCAN, at the relaxations' settings, it lies 0.52 eV under the lowest relaxed form with none, from which its barriers would be that much lower. Its routes don't pass that form, so its barriers assume equilibrium between the forms, and leaving it may take more."]}, "run_times": ["search for forms and paths on the learned potential PET-MAD (143 atoms): 4,646 s on 16 vCPUs (Intel Xeon).", "r²SCAN relaxations of forms, paths and saddles in the DFT code, 17 runs (143 atoms): 9 to 136 s each on one H100.", "force constants on the learned potential PET-MAD, from which DFT's optimiser starts, 11 runs (143 atoms): 34 to 405 s each on 8 vCPUs (AMD EPYC, Intel Xeon).", "search for forms and paths on the learned potential PET-MAD, 15 runs (95 to 143 atoms): 3 to 1,110 s each on 8 vCPUs (AMD EPYC, Intel Xeon).", "r²SCAN single point, with a search for lower electronic states, in the DFT code, 8 runs (143 atoms): 36 to 46 s each on one H100.", "PBEsol stresses of the perfect crystal, for its lattice, in the DFT code (8 atoms): 54 s on 16 vCPUs (AMD EPYC).", "PBEsol single point, with a search for lower electronic states, in the DFT code, 2 runs (143 atoms): 33 s each on one H100.", "RPBE stresses of the perfect crystal, for its lattice, in the DFT code (8 atoms): 49 s on 16 vCPUs (AMD EPYC).", "RPBE single point, with a search for lower electronic states, in the DFT code, 2 runs (143 atoms): 19 to 32 s each on one H100.", "r²SCAN single point, with a search for lower electronic states, in the DFT code (144 atoms): 32 s on one H200.", "PBEsol single point, with a search for lower electronic states, in the DFT code (144 atoms): 21 s on one H200.", "RPBE single point, with a search for lower electronic states, in the DFT code (144 atoms): 19 s on one H200.", "r²SCAN relaxations of forms, paths and saddles in the DFT code, 6 runs (95 atoms): 174 to 1,614 s each on 8 vCPUs (AMD EPYC 9755).", "r²SCAN single point, with a search for lower electronic states, in the DFT code, 6 runs (95 to 96 atoms): 413 to 569 s each on 8 vCPUs (AMD EPYC, AMD EPYC 9755).", "PBEsol single point, with a search for lower electronic states, in the DFT code, 3 runs (95 to 96 atoms): 172 to 252 s each on 8 vCPUs (AMD EPYC, AMD EPYC 9755).", "RPBE single point, with a search for lower electronic states, in the DFT code, 3 runs (95 to 96 atoms): 156 to 213 s each on 8 vCPUs (AMD EPYC, AMD EPYC 9755)."]}